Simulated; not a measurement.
{"subject": "Diffusion of S along the Σ5 (001) twist boundary of Cu (fcc)", "series": ["Solutes and the host's own atoms diffusing along the Σ5 (001) twist boundary of Cu (fcc), in which the moving element changes", "Diffusion of S along grain boundaries of Cu (fcc), in which the boundary changes", "Diffusion of S along the Σ5 (001) twist boundary of metals, in which the host changes"], "method": "Plane-wave PAW r²SCAN, at a cutoff of 450 eV, with no spin–orbit coupling, zero-point energy, tunnelling or entropy. The periodic cell has 150 sites and one defect, 8.0 Å from its images. Its size is fixed, as are the atoms at its second boundary, 14.6 Å away on one side and 12.8 Å on the other side. The perfect crystal's cell has 108 sites, and meshes that are about as dense. A learned potential proposed the defect's forms and the hops between them, some of several atoms at once, within about 4.5 Å of the boundary. An optimiser of ours then relaxed on r²SCAN's forces the forms that might be lowest, and the forms and saddles of the lowest routes, aiming at 0.03 eV/Å, on 6 k-points and with a Gaussian smearing of 0.25 eV. Those runs had no spin. It passed by those of the host's hops that the potential, corrected by the case's DFT results, put about 0.3 eV or more under their route's top. Hops in which atoms pass from site to site in a ring round the cell were left out. Each relaxed hop was traced from end to end, in steps that move no atom by more than about 1 Å, so a short one may have no points but its ends and its top. No frequencies were calculated. Each energy is a single point on 33 k-points, with a search for lower electronic states, extrapolated from a smearing of 0.15 eV. There the program solves a few k-points and interpolates to the rest, and the search's trials take a coarser mesh. The other methods are such single points on r²SCAN's deciding structures, on 33 k-points, scaled to their own volume of Cu: PBEsol (360 eV, lengths × 0.9964) and RPBE (360 eV, lengths × 1.0269). Lengths, charges and moments are r²SCAN's. A route is a chain of hops that carries S on without end, at least partly along the named direction, and its migration barrier is its highest point over that defect's lowest form. A guest and its vacancy or extra atom travel together, within about half the cell's width, so routes on which they part are left out. Each activation energy counts from the lowest state in its own cell, so where the boundary binds the mover it can have a higher one than the crystal and still carry more. An activation energy adds the cost of forming that defect from the lowest state of S in the same cell, with the host's atoms taken from or given to the perfect crystal.", "known_errors": "In random cases without a gap, a second search, twice as hard and on another potential, changed the easiest direction's value by 0.03 eV on average (2% of the mean value), and by over 0.1 eV in 4 of 32, and the other direction's by 0.02 eV on average (1% of the mean value), and by over 0.1 eV in 3 of 32. In tests, mostly of metals' grain boundaries, a new search in a cell of about twice the area changed the easiest direction's value by 0.15 eV on average (8% of the mean value), and by over 0.1 eV in 7 of 12, and the other direction's by 0.13 eV on average (6% of the mean value), and by over 0.1 eV in 3 of 11. One ordered boundary or interface at 0 K isn't a real one, which is more disordered and has many routes.", "lab_check": "This sort missed its lab check, of activation energies in metals. Differences between guests in one metal were off by 0.41 eV, or 148% of their measured size. Differences between metals' self-diffusion were off by 0.50 eV, or 54% of their measured size. Most guests' measurements are of the triple product, which includes segregation, and were compared with the route's top over the guest in the perfect crystal. The median of three of our higher-energy boundaries stood for a polycrystal. Each was taken in its easiest direction, though a real polycrystal needs the harder ones too.", "clean_boundary": {"method": "r²SCAN", "crystal": "fcc", "sigma": 5, "disorientation_deg": 36.87, "energy_J_m2": 0.824, "excess_volume_A": 0.3, "work_of_separation_J_m2": 2.66, "roomiest_hole_radius_A": 1.87, "roomiest_hole_radius_in_the_bulk_A": 1.79, "repeat_in_coincidence_cells": 1, "found_by": "A search of 11,328 trials on interatomic potentials, ranked by the learned PET-MAD, varied the grains' slide, the boundary's number of atoms and its repeat, at the crystal's composition. r²SCAN relaxed the lowest candidates, and this is the lowest of those that ended soundly, or the simplest that ties with it. Another form lies within 3% of its energy."}, "doubts": ["Some of these results are doubtful; see the notes after them."], "in_the_perfect_crystal": [{"defect": "S on a site", "searched": {"PET-MAD": {"starts": 5, "forms": 1}, "r²SCAN": {"forms": 1}}, "forms": [{"form": "A", "S": {"neighbours_A": {"Cu": [2.55, 2.55, 2.55, 2.56, 2.56, 2.56, 2.56, 2.56, 2.57, 2.57, 2.57, 2.57]}, "next_atom_beyond_those_A": 3.59, "Voronoi_volume_A3": 11.9, "from_the_nearest_Cu_site_A": 0.01, "Bader_charge_e": -0.75}, "over_the_lowest_form_eV": {"r²SCAN": 0.0}}], "lowest_form_over_the_lowest_state_of_S_here_eV": {"r²SCAN": 0.0, "PBEsol": 0.0, "RPBE": 0.0}}, {"defect": "S in place of Cu, with one Cu vacancy", "searched": {"PET-MAD": {"starts": 20, "forms": 5, "paths": 9}, "r²SCAN": {"forms": 1, "paths": 2}}, "forms": [{"form": "A", "S": {"neighbours_A": {"Cu": [2.4, 2.4, 2.41, 2.41, 2.55, 2.58, 2.7, 2.71, 2.72, 2.72, 2.81]}, "next_atom_beyond_those_A": 3.39, "Voronoi_volume_A3": 13.1, "from_the_nearest_Cu_site_A": 0.29, "Bader_charge_e": -0.74}, "emptiest_Cu_site_before_it_was_emptied": {"neighbours_A": {"Cu": [2.53, 2.53, 2.53, 2.53, 2.53, 2.53, 2.53, 2.53, 2.53, 2.53, 2.53, 2.53]}, "next_atom_beyond_those_A": 3.58, "Voronoi_volume_A3": 11.4}, "nearest_atom_to_that_site_now_A": 2.24, "S_to_that_A": 2.24, "over_the_lowest_form_eV": {"r²SCAN": 0.0}}], "lowest_form_over_the_lowest_state_of_S_here_eV": {"r²SCAN": 0.73, "PBEsol": 0.87, "RPBE": 0.64}, "main_hops": [{"hop": 1, "between_forms": ["A", "A"], "atoms_that_move_A": [["S", 1.96]], "S_at_the_top": {"neighbours_A": {"Cu": [2.25, 2.26, 2.29, 2.29]}, "next_atom_beyond_those_A": 2.73, "Voronoi_volume_A3": 14.4, "Bader_charge_e": -0.71}, "top_over_its_two_ends_eV": {"r²SCAN": [0.2, 0.2]}, "top_over_the_lowest_form_eV": {"r²SCAN": 0.2}}, {"hop": 2, "between_forms": ["A", "A"], "atoms_that_move_A": [["Cu", 2.5]], "Cu_at_the_top": {"neighbours_A": {"S": [2.25], "Cu": [2.34, 2.36, 2.36, 2.75, 2.75, 2.75, 2.76]}, "next_atom_beyond_those_A": 3.29, "Voronoi_volume_A3": 14.5, "Bader_charge_e": 0.2}, "top_over_its_two_ends_eV": {"r²SCAN": [0.74, 0.74]}, "top_over_the_lowest_form_eV": {"r²SCAN": 0.74}}], "lowest_route_in_any_direction": {"hops_in_a_repeat": 4, "repeat_A": 2.53, "highest_hop": 2, "migration_barrier_eV": {"r²SCAN": 0.74, "PBEsol": 0.74, "RPBE": 0.64}}}, {"defect": "S as an interstitial, or on a site beside an interstitial Cu atom", "not_calculated": "The learned potential put this defect's forms, and any routes that it found, over 1 eV above another's."}], "at_the_boundary": [{"defect": "S on a site", "searched": {"PET-MAD": {"starts": 36, "forms": 20}, "r²SCAN": {"forms": 8}}, "forms": [{"form": "A", "S": {"height_A": 1.24, "neighbours_A": {"Cu": [2.32, 2.39, 2.4, 2.44, 2.48, 2.48, 2.49, 2.5, 2.6]}, "next_atom_beyond_those_A": 2.99, "Voronoi_volume_A3": 12.0, "from_the_nearest_Cu_site_A": 0.22, "Bader_charge_e": -0.78}, "over_the_lowest_form_eV": {"r²SCAN": 0.0}}, {"form": "B", "S": {"height_A": 1.25, "neighbours_A": {"Cu": [2.32, 2.4, 2.41, 2.44, 2.48, 2.48, 2.5, 2.5, 2.6]}, "next_atom_beyond_those_A": 2.98, "Voronoi_volume_A3": 12.0, "from_the_nearest_Cu_site_A": 0.22, "Bader_charge_e": -0.78}, "over_the_lowest_form_eV": {"r²SCAN": 0.0}}, {"form": "C", "S": {"height_A": 1.23, "neighbours_A": {"Cu": [2.32, 2.4, 2.41, 2.44, 2.48, 2.49, 2.49, 2.51, 2.61, 2.96]}, "next_atom_beyond_those_A": 3.39, "Voronoi_volume_A3": 12.0, "from_the_nearest_Cu_site_A": 0.22, "Bader_charge_e": -0.78}, "over_the_lowest_form_eV": {"r²SCAN": 0.01}}], "lowest_form_over_the_lowest_state_of_S_here_eV": {"r²SCAN": 0.0, "PBEsol": 0.0, "RPBE": 0.0}}, {"defect": "S in place of Cu, with one Cu vacancy", "searched": {"PET-MAD": {"starts": 292, "forms": 312, "paths": 654}, "r²SCAN": {"forms": 44, "paths": 37, "further_tops_looked_at": 42}}, "forms": [{"form": "A", "S": {"height_A": 1.26, "neighbours_A": {"Cu": [2.29, 2.29, 2.37, 2.42, 2.48, 2.49, 2.52, 2.55]}, "next_atom_beyond_those_A": 3.14, "Voronoi_volume_A3": 12.9, "from_the_nearest_Cu_site_A": 0.36, "Bader_charge_e": -0.79}, "emptiest_Cu_site_before_it_was_emptied": {"height_A": 1.08, "neighbours_A": {"Cu": [2.35, 2.47, 2.47, 2.47, 2.51, 2.51, 2.52, 2.53, 2.6, 2.61]}, "next_atom_beyond_those_A": 3.19, "Voronoi_volume_A3": 12.2}, "nearest_atom_to_that_site_now_A": 1.39, "S_to_that_A": 2.39, "host_atoms_well_off_their_sites": 3, "over_the_lowest_form_eV": {"r²SCAN": 0.0}}, {"form": "B", "S": {"height_A": 1.28, "neighbours_A": {"Cu": [2.29, 2.3, 2.37, 2.43, 2.48, 2.49, 2.52, 2.57]}, "next_atom_beyond_those_A": 3.12, "Voronoi_volume_A3": 12.9, "from_the_nearest_Cu_site_A": 0.35, "Bader_charge_e": -0.79}, "emptiest_Cu_site_before_it_was_emptied": {"height_A": 1.08, "neighbours_A": {"Cu": [2.35, 2.47, 2.47, 2.47, 2.51, 2.51, 2.52, 2.53, 2.6, 2.61]}, "next_atom_beyond_those_A": 3.19, "Voronoi_volume_A3": 12.2}, "nearest_atom_to_that_site_now_A": 1.36, "S_to_that_A": 2.43, "host_atoms_well_off_their_sites": 2, "over_the_lowest_form_eV": {"r²SCAN": 0.02}}, {"form": "C", "S": {"height_A": 1.25, "neighbours_A": {"Cu": [2.29, 2.3, 2.36, 2.43, 2.47, 2.48, 2.52, 2.58]}, "next_atom_beyond_those_A": 3.12, "Voronoi_volume_A3": 12.9, "from_the_nearest_Cu_site_A": 0.36, "Bader_charge_e": -0.79}, "emptiest_Cu_site_before_it_was_emptied": {"height_A": 1.08, "neighbours_A": {"Cu": [2.35, 2.47, 2.47, 2.47, 2.51, 2.51, 2.52, 2.54, 2.61, 2.62]}, "next_atom_beyond_those_A": 3.17, "Voronoi_volume_A3": 12.2}, "nearest_atom_to_that_site_now_A": 1.41, "S_to_that_A": 2.39, "host_atoms_well_off_their_sites": 3, "over_the_lowest_form_eV": {"r²SCAN": 0.03}}, {"form": "D", "S": {"height_A": 0.56, "neighbours_A": {"Cu": [2.33, 2.35, 2.35, 2.4, 2.43, 2.44, 2.54]}, "next_atom_beyond_those_A": 2.88, "Voronoi_volume_A3": 13.7, "from_the_nearest_Cu_site_A": 1.35, "Bader_charge_e": -0.78}, "emptiest_Cu_site_before_it_was_emptied": {"height_A": 1.08, "neighbours_A": {"Cu": [2.35, 2.47, 2.47, 2.47, 2.51, 2.51, 2.52, 2.53, 2.6, 2.61]}, "next_atom_beyond_those_A": 3.19, "Voronoi_volume_A3": 12.2}, "nearest_atom_to_that_site_now_A": 1.56, "S_to_that_A": 1.56, "over_the_lowest_form_eV": {"r²SCAN": 0.08}}, {"form": "E", "S": {"height_A": 0.56, "neighbours_A": {"Cu": [2.33, 2.35, 2.35, 2.4, 2.42, 2.43, 2.54]}, "next_atom_beyond_those_A": 2.9, "Voronoi_volume_A3": 13.7, "from_the_nearest_Cu_site_A": 1.36, "Bader_charge_e": -0.78}, "emptiest_Cu_site_before_it_was_emptied": {"height_A": 1.07, "neighbours_A": {"Cu": [2.35, 2.47, 2.47, 2.47, 2.51, 2.51, 2.52, 2.54, 2.6, 2.61]}, "next_atom_beyond_those_A": 3.17, "Voronoi_volume_A3": 12.2}, "nearest_atom_to_that_site_now_A": 1.58, "S_to_that_A": 1.58, "over_the_lowest_form_eV": {"r²SCAN": 0.08}}, {"form": "F", "S": {"height_A": 0.94, "neighbours_A": {"Cu": [2.29, 2.38, 2.4, 2.46, 2.48, 2.52, 2.55, 2.64, 2.81, 2.93]}, "next_atom_beyond_those_A": 3.32, "Voronoi_volume_A3": 12.6, "from_the_nearest_Cu_site_A": 0.34, "Bader_charge_e": -0.77}, "emptiest_Cu_site_before_it_was_emptied": {"height_A": 1.08, "neighbours_A": {"Cu": [2.35, 2.47, 2.47, 2.47, 2.51, 2.51, 2.52, 2.53, 2.6, 2.61]}, "next_atom_beyond_those_A": 3.19, "Voronoi_volume_A3": 12.2}, "nearest_atom_to_that_site_now_A": 1.37, "S_to_that_A": 3.2, "host_atoms_well_off_their_sites": 1, "over_the_lowest_form_eV": {"r²SCAN": 0.33}}, {"form": "G", "S": {"height_A": 1.26, "neighbours_A": {"Cu": [2.29, 2.39, 2.41, 2.44, 2.44, 2.46, 2.47, 2.52, 2.55]}, "next_atom_beyond_those_A": 3.15, "Voronoi_volume_A3": 11.7, "from_the_nearest_Cu_site_A": 0.29, "Bader_charge_e": -0.8}, "emptiest_Cu_site_before_it_was_emptied": {"height_A": 1.08, "neighbours_A": {"Cu": [2.35, 2.47, 2.47, 2.47, 2.51, 2.51, 2.52, 2.54, 2.61, 2.61]}, "next_atom_beyond_those_A": 3.16, "Voronoi_volume_A3": 12.2}, "nearest_atom_to_that_site_now_A": 1.64, "S_to_that_A": 5.65, "host_atoms_well_off_their_sites": 1, "over_the_lowest_form_eV": {"r²SCAN": 0.43}}], "lowest_form_over_the_lowest_state_of_S_here_eV": {"r²SCAN": 0.19, "PBEsol": 0.32, "RPBE": 0.15}, "main_hops": [{"hop": 1, "between_forms": ["one that isn't listed", "one that isn't listed"], "atoms_that_move_A": [["S", 2.13], ["Cu", 0.96]], "S_at_the_top": {"height_A": 0.66, "neighbours_A": {"Cu": [2.27, 2.29, 2.3, 2.34, 2.41]}, "next_atom_beyond_those_A": 2.66, "Voronoi_volume_A3": 12.9, "Bader_charge_e": -0.78}, "top_over_the_lowest_form_eV": {"r²SCAN": 0.43}}, {"hop": 2, "between_forms": ["one that isn't listed", "one that isn't listed"], "atoms_that_move_A": [["Cu", 1.97], ["Cu", 1.71], ["S", 1.33]], "S_at_the_top": {"height_A": 1.07, "neighbours_A": {"Cu": [2.4, 2.4, 2.41, 2.41, 2.43, 2.47, 2.49, 2.78, 2.8]}, "next_atom_beyond_those_A": 3.15, "Voronoi_volume_A3": 13.0, "Bader_charge_e": -0.77}, "top_over_the_lowest_form_eV": {"r²SCAN": 0.43}}, {"hop": 3, "between_forms": ["one that isn't listed", "one that isn't listed"], "atoms_that_move_A": [["Cu", 1.99], ["Cu", 1.69], ["S", 1.55]], "S_at_the_top": {"height_A": 0.72, "neighbours_A": {"Cu": [2.24, 2.28, 2.4, 2.43, 2.46, 2.51, 2.64, 2.74]}, "next_atom_beyond_those_A": 3.07, "Voronoi_volume_A3": 12.6, "Bader_charge_e": -0.78}}, {"hop": 4, "between_forms": ["one that isn't listed", "one that isn't listed"], "atoms_that_move_A": [["Cu", 2.15], ["Cu", 1.22], ["Cu", 1.18], ["Cu", 1.09], ["Cu", 0.88], ["Cu", 0.85]], "Cu_at_the_top": {"height_A": 0.08, "neighbours_A": {"Cu": [2.51, 2.55, 2.55, 2.55, 2.56, 2.71, 2.76, 2.99], "S": [2.55]}, "next_atom_beyond_those_A": 3.21, "Voronoi_volume_A3": 14.6, "Bader_charge_e": 0.17}, "top_over_the_lowest_form_eV": {"r²SCAN": 0.53}}, {"hop": 5, "between_forms": ["E", "G"], "atoms_that_move_A": [["Cu", 2.0], ["Cu", 1.71], ["S", 1.56]], "S_at_the_top": {"height_A": 0.78, "neighbours_A": {"Cu": [2.25, 2.27, 2.41, 2.44, 2.53, 2.54, 2.57, 2.64]}, "next_atom_beyond_those_A": 2.99, "Voronoi_volume_A3": 12.4, "Bader_charge_e": -0.78}, "top_over_its_two_ends_eV": {"r²SCAN": [0.46, 0.11]}, "top_over_the_lowest_form_eV": {"r²SCAN": 0.53}}, {"hop": 6, "between_forms": ["D", "one that isn't listed"], "atoms_that_move_A": [["Cu", 1.98], ["Cu", 1.74], ["S", 1.34]], "S_at_the_top": {"height_A": 0.83, "neighbours_A": {"Cu": [2.36, 2.36, 2.38, 2.4, 2.53, 2.54, 2.71, 2.78, 2.91]}, "next_atom_beyond_those_A": 3.03, "Voronoi_volume_A3": 13.2, "Bader_charge_e": -0.76}, "top_over_the_lowest_form_eV": {"r²SCAN": 0.54}}, {"hop": 7, "between_forms": ["F", "one that isn't listed"], "atoms_that_move_A": [["Cu", 2.16], ["Cu", 1.24], ["Cu", 1.18], ["Cu", 1.11], ["Cu", 0.91], ["Cu", 0.85]], "Cu_at_the_top": {"height_A": 0.08, "neighbours_A": {"Cu": [2.51, 2.54, 2.55, 2.55, 2.56, 2.71, 2.77, 2.99], "S": [2.56]}, "next_atom_beyond_those_A": 3.2, "Voronoi_volume_A3": 14.6, "Bader_charge_e": 0.17}, "top_over_the_lowest_form_eV": {"r²SCAN": 0.54}}, {"hop": 8, "between_forms": ["F", "D"], "atoms_that_move_A": [["Cu", 2.25], ["Cu", 2.09], ["Cu", 1.35], ["S", 1.24]], "S_at_the_top": {"height_A": 0.81, "neighbours_A": {"Cu": [2.29, 2.31, 2.37, 2.41, 2.45, 2.47, 2.58, 2.63]}, "next_atom_beyond_those_A": 2.89, "Voronoi_volume_A3": 12.2, "Bader_charge_e": -0.79}, "top_over_its_two_ends_eV": {"r²SCAN": [0.27, 0.52]}, "top_over_the_lowest_form_eV": {"r²SCAN": 0.59}}], "lowest_route_along_[310]": {"hops_in_a_repeat": 10, "repeat_A": {"[310]": 5.65, "[-130]": 0.0}, "highest_hop": 8, "migration_barrier_eV": {"r²SCAN": 0.59, "PBEsol": 0.54, "RPBE": 0.5}}, "lowest_route_along_[-130]": {"hops_in_a_repeat": 14, "repeat_A": {"[310]": 0.0, "[-130]": 5.65}, "highest_hop": 5, "migration_barrier_eV": {"r²SCAN": 0.53, "PBEsol": 0.48, "RPBE": 0.45}}}, {"defect": "S as an interstitial, or on a site beside an interstitial Cu atom", "searched": {"PET-MAD": {"starts": 262, "forms": 113, "paths": 899}, "r²SCAN": {"forms": 20, "paths": 11, "further_tops_looked_at": 61}}, "forms": [{"form": "A", "S": {"height_A": 1.44, "neighbours_A": {"Cu": [2.19, 2.27, 2.29, 2.29, 2.34, 2.34, 2.48, 2.5, 2.56]}, "next_atom_beyond_those_A": 3.25, "Voronoi_volume_A3": 10.4, "from_the_nearest_Cu_site_A": 0.61, "Bader_charge_e": -0.85}, "Cu_atom_farthest_off_a_site": {"height_A": 0.6, "neighbours_A": {"S": [2.19], "Cu": [2.35, 2.37, 2.41, 2.42, 2.43, 2.63, 2.7, 2.81]}, "next_atom_beyond_those_A": 2.95, "Voronoi_volume_A3": 11.9, "from_the_nearest_Cu_site_A": 1.44}, "S_to_that_A": 2.19, "host_atoms_well_off_their_sites": 6, "over_the_lowest_form_eV": {"r²SCAN": 0.0}}, {"form": "B", "S": {"height_A": 0.36, "neighbours_A": {"Cu": [2.19, 2.27, 2.29, 2.31, 2.33, 2.34, 2.48, 2.5, 2.59]}, "next_atom_beyond_those_A": 3.29, "Voronoi_volume_A3": 10.5, "from_the_nearest_Cu_site_A": 1.66, "Bader_charge_e": -0.85}, "host_atoms_well_off_their_sites": 1, "over_the_lowest_form_eV": {"r²SCAN": 0.01}}, {"form": "C", "S": {"height_A": 0.36, "neighbours_A": {"Cu": [2.19, 2.27, 2.29, 2.3, 2.33, 2.34, 2.47, 2.5, 2.61]}, "next_atom_beyond_those_A": 3.29, "Voronoi_volume_A3": 10.5, "from_the_nearest_Cu_site_A": 1.66, "Bader_charge_e": -0.85}, "host_atoms_well_off_their_sites": 1, "over_the_lowest_form_eV": {"r²SCAN": 0.01}}, {"form": "D", "S": {"height_A": 0.37, "neighbours_A": {"Cu": [2.19, 2.26, 2.29, 2.3, 2.32, 2.34, 2.47, 2.52, 2.62]}, "next_atom_beyond_those_A": 3.29, "Voronoi_volume_A3": 10.5, "from_the_nearest_Cu_site_A": 1.65, "Bader_charge_e": -0.85}, "host_atoms_well_off_their_sites": 1, "over_the_lowest_form_eV": {"r²SCAN": 0.03}}, {"form": "E", "S": {"height_A": 0.9, "neighbours_A": {"Cu": [2.25, 2.26, 2.26, 2.38, 2.38, 2.4, 2.4, 2.71, 2.76]}, "next_atom_beyond_those_A": 3.26, "Voronoi_volume_A3": 11.2, "from_the_nearest_Cu_site_A": 1.36, "Bader_charge_e": -0.76}, "host_atoms_well_off_their_sites": 5, "over_the_lowest_form_eV": {"r²SCAN": 0.23}}, {"form": "F", "S": {"height_A": 0.92, "neighbours_A": {"Cu": [2.25, 2.26, 2.26, 2.37, 2.38, 2.4, 2.41, 2.68, 2.77]}, "next_atom_beyond_those_A": 3.26, "Voronoi_volume_A3": 11.2, "from_the_nearest_Cu_site_A": 1.34, "Bader_charge_e": -0.76}, "host_atoms_well_off_their_sites": 5, "over_the_lowest_form_eV": {"r²SCAN": 0.24}}], "lowest_form_over_the_lowest_state_of_S_here_eV": {"r²SCAN": 0.2, "PBEsol": 0.22, "RPBE": 0.18}, "main_hops": [{"hop": 1, "between_forms": ["one that isn't listed", "A"], "atoms_that_move_A": [["S", 2.92], ["Cu", 1.41]], "S_at_the_top": {"height_A": 2.4, "neighbours_A": {"Cu": [2.2, 2.23, 2.25, 2.29, 2.29, 2.31, 2.35]}, "next_atom_beyond_those_A": 3.06, "Voronoi_volume_A3": 11.0, "Bader_charge_e": -0.78}, "top_over_the_lowest_form_eV": {"r²SCAN": 0.47}}, {"hop": 2, "between_forms": ["B", "F"], "atoms_that_move_A": [["S", 1.69], ["Cu", 1.19], ["Cu", 1.15], ["Cu", 1.15], ["Cu", 0.92], ["Cu", 0.9], ["Cu", 0.89]], "S_at_the_top": {"height_A": 0.62, "neighbours_A": {"Cu": [2.2, 2.22, 2.25, 2.28, 2.3, 2.32, 2.35]}, "next_atom_beyond_those_A": 3.05, "Voronoi_volume_A3": 11.0, "Bader_charge_e": -0.78}, "top_over_its_two_ends_eV": {"r²SCAN": [0.46, 0.23]}, "top_over_the_lowest_form_eV": {"r²SCAN": 0.47}}, {"hop": 3, "between_forms": ["A", "D"], "atoms_that_move_A": [["S", 1.64], ["Cu", 1.38], ["Cu", 1.38], ["Cu", 1.32], ["Cu", 1.32]], "S_at_the_top": {"height_A": 0.62, "neighbours_A": {"Cu": [2.2, 2.22, 2.24, 2.27, 2.29, 2.32, 2.37]}, "next_atom_beyond_those_A": 3.05, "Voronoi_volume_A3": 11.0, "Bader_charge_e": -0.78}, "top_over_its_two_ends_eV": {"r²SCAN": [0.45]}}, {"hop": 4, "between_forms": ["A", "E"], "atoms_that_move_A": [["Cu", 1.27], ["Cu", 1.23], ["Cu", 1.22], ["S", 1.21], ["Cu", 1.11]], "S_at_the_top": {"height_A": 1.15, "neighbours_A": {"Cu": [2.2, 2.22, 2.24, 2.27, 2.3, 2.32, 2.36]}, "next_atom_beyond_those_A": 3.04, "Voronoi_volume_A3": 11.0, "Bader_charge_e": -0.78}, "top_over_its_two_ends_eV": {"r²SCAN": [0.25]}}], "lowest_route_along_[310]": {"highest_hop": 4, "migration_barrier_eV": {"r²SCAN": 0.48, "PBEsol": 0.48, "RPBE": 0.37}}, "lowest_route_along_[-130]": {"highest_hop": 3, "migration_barrier_eV": {"r²SCAN": 0.48, "PBEsol": 0.48, "RPBE": 0.37}}}], "result": {"in the perfect crystal": {"carried_in_r²SCAN_by": "S in place of Cu, with one Cu vacancy", "activation_energy_eV": {"r²SCAN": 1.47, "PBEsol": 1.61, "RPBE": 1.28}}, "along [310]": {"carried_in_r²SCAN_by": "S as an interstitial, or on a site beside an interstitial Cu atom", "activation_energy_eV": {"r²SCAN": 0.68, "PBEsol": 0.7, "RPBE": 0.55}}, "along [-130]": {"carried_in_r²SCAN_by": "S as an interstitial, or on a site beside an interstitial Cu atom", "activation_energy_eV": {"r²SCAN": 0.68, "PBEsol": 0.7, "RPBE": 0.55}}, "segregation_energy_eV_negative_if_bound": {"r²SCAN": -0.7, "PBEsol": -0.64, "RPBE": -0.57}, "easiest_top_over_the_lowest_state_in_the_perfect_crystal_eV": {"r²SCAN": -0.02, "PBEsol": 0.06, "RPBE": -0.03}, "easiest_direction_less_the_perfect_crystal_eV": {"r²SCAN": -0.79, "PBEsol": -0.92, "RPBE": -0.73}, "agreement": "The methods agree on the sign. In r²SCAN, PBEsol and RPBE the activation energy is lower along the boundary. They span 0.19 eV, or 21% of the largest.", "with_the_segregation_energy_counted": {"about": "That difference plus the segregation energy is the change in the activation energy of the flux of S, while it's dilute and in equilibrium with the perfect crystal. A strongly bound one soon fills its sites, and then gains less.", "easiest_direction_less_the_perfect_crystal_eV": {"r²SCAN": -1.49, "PBEsol": -1.55, "RPBE": -1.31}, "agreement": "The methods agree on the sign. In r²SCAN, PBEsol and RPBE that flux has a lower activation energy along the boundary. They span 0.24 eV, or 15% of the largest."}, "log10_rates": {"about": "The common logarithm of (kT/h) exp(−E/kT), per second, with that activation energy as E. The prefactor is assumed, and entropies and correlation are left out, so it may be off by a few powers of ten.", "at_100_C": {"easiest direction": {"r²SCAN": 3.7, "PBEsol": 3.4, "RPBE": 5.5, "spread": 2.1}, "perfect crystal": {"r²SCAN": -7.0, "PBEsol": -8.9, "RPBE": -4.4, "spread": 4.5}}, "at_400_C": {"easiest direction": {"r²SCAN": 8.1, "PBEsol": 7.9, "RPBE": 9.0, "spread": 1.1}, "perfect crystal": {"r²SCAN": 2.1, "PBEsol": 1.1, "RPBE": 3.6, "spread": 2.5}}}}, "structures": {"of": "S as an interstitial, or on a site beside an interstitial Cu atom, at the boundary, relaxed in r²SCAN", "cell_A": [[5.6536, 5.6536, 0.0], [-5.6536, 5.6536, 0.0], [-2.8221, -0.5261, 27.4167]], "boundary_at_z_A": 13.71, "symbols": "Cu Cu Cu Cu Cu Cu Cu Cu Cu Cu Cu Cu Cu Cu Cu Cu Cu Cu Cu Cu Cu Cu Cu Cu Cu Cu Cu Cu Cu Cu Cu Cu Cu Cu Cu Cu Cu Cu Cu Cu Cu Cu Cu Cu Cu Cu Cu Cu Cu Cu Cu Cu Cu Cu Cu Cu Cu Cu Cu Cu Cu Cu Cu Cu Cu Cu Cu Cu Cu Cu Cu Cu Cu Cu Cu Cu Cu Cu Cu Cu Cu Cu Cu Cu Cu Cu Cu Cu Cu Cu Cu Cu Cu Cu Cu Cu Cu Cu Cu Cu Cu Cu Cu Cu Cu Cu Cu Cu Cu Cu Cu Cu Cu Cu Cu Cu Cu Cu Cu Cu Cu Cu Cu Cu Cu Cu Cu Cu Cu Cu Cu Cu Cu Cu Cu Cu Cu Cu Cu Cu Cu Cu Cu Cu Cu Cu Cu Cu Cu Cu S", "lowest_form_A": [[1.96, 0.35, 0.18], [5.44, 4.82, 0.18], [0.78, 2.52, 0.18], [4.26, 1.34, 0.19], [-1.39, 2.63, 25.44], [-0.22, 4.8, 25.44], [0.78, 1.45, 25.44], [1.96, 3.62, 25.45], [-2.54, 0.31, 25.66], [0.28, 3.14, 27.38], [1.96, 6.0, 0.18], [5.44, 10.48, 0.18], [0.78, 8.18, 0.18], [4.26, 7.0, 0.19], [-1.39, 8.29, 25.44], [-0.22, 10.46, 25.44], [0.78, 7.11, 25.44], [1.96, 9.28, 25.45], [-2.54, 5.96, 25.66], [0.28, 8.8, 27.38], [1.45, 4.21, 1.91], [2.56, 1.98, 1.91], [3.68, 5.32, 1.91], [4.79, 3.1, 1.91], [0.3, 0.83, 1.97], [-0.26, 4.76, 3.7], [4.25, 1.37, 3.71], [0.87, 2.51, 3.7], [2.01, 0.24, 3.7], [3.14, 3.64, 3.71], [0.32, 0.79, 5.48], [2.58, 1.92, 5.49], [4.84, 3.05, 5.49], [1.45, 4.18, 5.48], [3.71, 5.31, 5.49], [4.29, 1.34, 7.26], [2.02, 0.21, 7.26], [0.89, 2.48, 7.26], [3.15, 3.6, 7.28], [-0.23, 4.73, 7.25], [2.58, 1.89, 9.03], [3.74, 5.27, 9.04], [1.45, 4.14, 9.1], [-0.76, 3.04, 9.06], [0.33, 0.76, 9.06], [-0.22, 4.74, 11.03], [3.18, 3.54, 10.8], [0.91, 2.37, 10.91], [2.11, 0.22, 10.79], [4.27, 1.35, 10.82], [1.14, 5.48, 13.03], [0.28, 3.22, 13.05], [-0.79, 1.05, 13.07], [3.42, 4.79, 12.83], [2.63, 2.31, 12.85], [-0.35, 4.88, 14.88], [0.82, 1.61, 14.9], [1.96, 3.84, 14.8], [3.05, 0.4, 14.89], [-1.49, 2.64, 14.83], [1.33, -0.2, 16.57], [0.23, 3.22, 16.63], [-0.91, 0.95, 16.59], [3.62, 4.36, 16.6], [2.5, 2.1, 16.64], [3.06, 0.36, 18.37], [0.8, 1.49, 18.37], [1.94, 3.77, 18.39], [-1.47, 2.63, 18.38], [-0.33, 4.9, 18.38], [2.51, 2.05, 20.14], [-2.02, 4.31, 20.15], [1.38, -0.21, 20.15], [-0.89, 0.92, 20.15], [0.24, 3.18, 20.16], [3.08, 0.34, 21.92], [1.96, 3.73, 21.93], [0.82, 1.46, 21.93], [-1.45, 2.6, 21.93], [-0.31, 4.87, 21.93], [0.27, 3.15, 23.66], [-0.89, 0.88, 23.72], [-2.0, 4.3, 23.72], [1.43, -0.23, 23.72], [2.54, 1.99, 23.72], [1.45, 9.86, 1.91], [2.56, 7.64, 1.91], [3.68, 10.98, 1.91], [4.79, 8.75, 1.92], [0.3, 6.48, 1.97], [-0.26, 10.41, 3.7], [4.25, 7.03, 3.71], [0.87, 8.17, 3.7], [2.01, 5.9, 3.7], [3.13, 9.29, 3.72], [0.32, 6.44, 5.48], [2.58, 7.57, 5.5], [4.84, 8.7, 5.48], [1.45, 9.84, 5.49], [3.71, 10.97, 5.49], [4.29, 6.99, 7.26], [2.02, 5.84, 7.27], [0.88, 8.12, 7.27], [3.16, 9.26, 7.28], [-0.24, 10.39, 7.26], [2.59, 7.52, 9.01], [3.76, 10.94, 9.04], [1.45, 9.81, 9.03], [-0.78, 8.68, 9.06], [0.33, 6.36, 9.06], [-0.28, 10.49, 10.94], [3.23, 9.2, 10.72], [0.89, 7.93, 10.78], [2.11, 5.78, 10.84], [4.25, 7.0, 10.8], [1.43, 11.52, 13.11], [-0.55, 8.74, 12.68], [-1.03, 6.46, 13.1], [3.74, 9.92, 13.03], [2.6, 7.48, 12.8], [-0.39, 10.56, 14.74], [0.74, 7.2, 14.76], [1.89, 9.43, 14.74], [3.01, 6.1, 14.82], [-1.52, 8.31, 14.84], [1.36, 5.49, 16.6], [0.22, 8.87, 16.57], [-0.89, 6.61, 16.61], [3.59, 9.98, 16.6], [2.45, 7.75, 16.58], [3.06, 6.04, 18.37], [0.8, 7.16, 18.39], [1.92, 9.41, 18.38], [-1.45, 8.29, 18.38], [-0.33, 10.54, 18.38], [2.51, 7.7, 20.16], [-2.01, 9.97, 20.15], [1.38, 5.44, 20.15], [-0.89, 6.58, 20.15], [0.25, 8.84, 20.17], [3.08, 5.99, 21.92], [1.96, 9.38, 21.93], [0.82, 7.11, 21.93], [-1.45, 8.26, 21.93], [-0.31, 10.52, 21.94], [0.27, 8.8, 23.66], [-0.89, 6.53, 23.72], [-2.0, 9.96, 23.72], [1.43, 5.42, 23.72], [2.54, 7.64, 23.72], [1.57, 9.51, 12.26]], "top_of_the_easiest_route_A": [[1.96, 0.35, 0.18], [5.44, 4.82, 0.18], [0.78, 2.52, 0.18], [4.26, 1.34, 0.19], [-1.39, 2.63, 25.44], [-0.22, 4.8, 25.44], [0.78, 1.45, 25.44], [1.96, 3.62, 25.45], [-2.54, 0.31, 25.66], [0.28, 3.14, 27.38], [1.96, 6.0, 0.18], [5.44, 10.48, 0.18], [0.78, 8.18, 0.18], [4.26, 7.0, 0.19], [-1.39, 8.29, 25.44], [-0.22, 10.46, 25.44], [0.78, 7.11, 25.44], [1.96, 9.28, 25.45], [-2.54, 5.96, 25.66], [0.28, 8.8, 27.38], [1.43, 4.24, 1.91], [2.55, 2.02, 1.91], [3.66, 5.36, 1.91], [4.77, 3.13, 1.91], [0.28, 0.86, 1.97], [-0.29, 4.82, 3.7], [4.22, 1.44, 3.69], [0.84, 2.58, 3.7], [1.98, 0.31, 3.7], [3.1, 3.7, 3.71], [0.27, 0.88, 5.47], [2.53, 2.02, 5.48], [4.79, 3.14, 5.48], [1.4, 4.28, 5.47], [3.66, 5.41, 5.48], [4.21, 1.46, 7.26], [1.97, 0.33, 7.25], [0.84, 2.6, 7.25], [3.08, 3.72, 7.26], [-0.3, 4.87, 7.26], [2.5, 2.04, 9.05], [3.64, 5.42, 9.01], [1.38, 4.32, 9.06], [-0.84, 3.2, 9.02], [0.29, 0.91, 9.01], [-0.29, 4.93, 10.91], [2.99, 3.76, 10.88], [0.86, 2.63, 10.84], [1.92, 0.34, 10.88], [4.12, 1.47, 10.86], [1.45, 4.84, 12.83], [-0.38, 3.36, 12.8], [0.08, 1.07, 12.63], [3.77, 5.41, 12.58], [2.5, 1.89, 12.86], [-0.28, 4.73, 14.82], [0.93, 1.38, 14.82], [2.02, 3.59, 14.78], [3.14, 0.29, 14.84], [-1.32, 2.44, 14.87], [1.42, -0.33, 16.57], [0.32, 3.06, 16.62], [-0.82, 0.79, 16.61], [3.7, 4.21, 16.59], [2.56, 1.95, 16.64], [3.12, 0.25, 18.39], [0.86, 1.37, 18.39], [2.0, 3.64, 18.41], [-1.39, 2.51, 18.39], [-0.27, 4.76, 18.4], [2.56, 1.96, 20.16], [-1.97, 4.22, 20.16], [1.42, -0.3, 20.16], [-0.84, 0.83, 20.16], [0.3, 3.09, 20.18], [3.12, 0.28, 21.92], [2.0, 3.67, 21.94], [0.86, 1.4, 21.94], [-1.42, 2.54, 21.94], [-0.27, 4.81, 21.93], [0.29, 3.12, 23.66], [-0.87, 0.84, 23.72], [-1.98, 4.27, 23.72], [1.45, -0.27, 23.73], [2.56, 1.96, 23.72], [1.43, 9.9, 1.91], [2.55, 7.67, 1.91], [3.66, 11.01, 1.91], [4.77, 8.78, 1.91], [0.28, 6.51, 1.97], [-0.29, 10.47, 3.7], [4.22, 7.09, 3.7], [0.84, 8.23, 3.7], [1.98, 5.96, 3.7], [3.1, 9.35, 3.71], [0.26, 6.54, 5.46], [2.53, 7.67, 5.49], [4.79, 8.8, 5.48], [1.4, 9.93, 5.48], [3.66, 11.06, 5.47], [4.23, 7.12, 7.26], [1.95, 5.98, 7.25], [0.81, 8.24, 7.26], [3.1, 9.38, 7.26], [-0.3, 10.5, 7.26], [2.51, 7.69, 9.0], [3.65, 11.1, 9.06], [1.39, 9.95, 9.03], [-0.91, 8.8, 9.06], [0.24, 6.56, 9.06], [-0.34, 10.54, 10.74], [3.1, 9.35, 10.73], [0.8, 8.27, 10.8], [2.01, 6.07, 10.81], [4.27, 7.15, 10.71], [1.07, 10.27, 12.71], [-1.05, 8.87, 12.58], [-0.57, 6.45, 13.04], [3.42, 10.55, 12.73], [3.19, 7.77, 12.76], [-0.36, 10.5, 14.7], [0.86, 6.94, 15.0], [2.1, 9.32, 14.79], [3.08, 5.9, 14.81], [-1.45, 8.13, 14.86], [1.44, 5.28, 16.64], [0.3, 8.77, 16.58], [-0.85, 6.46, 16.65], [3.7, 9.86, 16.6], [2.58, 7.6, 16.63], [3.13, 5.9, 18.39], [0.86, 7.05, 18.37], [1.99, 9.31, 18.38], [-1.39, 8.18, 18.39], [-0.26, 10.43, 18.39], [2.55, 7.62, 20.15], [-1.96, 9.88, 20.17], [1.42, 5.36, 20.16], [-0.83, 6.49, 20.15], [0.3, 8.74, 20.17], [3.12, 5.93, 21.92], [2.0, 9.32, 21.94], [0.86, 7.05, 21.94], [-1.41, 8.19, 21.94], [-0.27, 10.46, 21.94], [0.29, 8.77, 23.66], [-0.87, 6.5, 23.72], [-1.99, 9.93, 23.72], [1.44, 5.39, 23.73], [2.56, 7.61, 23.73], [1.04, 8.05, 13.09]]}, "notes_on_the_results": {"doubts": ["For S in place of Cu, with one Cu vacancy, at the boundary: its highest hop along [310] moves 4 atoms at once, by 6.9 Å in all, in a cell only 8.0 Å wide, so its barrier may depend on that width.", "For S as an interstitial, or on a site beside an interstitial Cu atom, at the boundary: its highest hop along [310] moves 5 atoms at once, by 6.0 Å in all, in a cell only 8.0 Å wide, so its barrier may depend on that width.", "For S as an interstitial, or on a site beside an interstitial Cu atom, at the boundary: its highest hop along [-130] moves 5 atoms at once, by 7.0 Å in all, in a cell only 8.0 Å wide, so its barrier may depend on that width."]}, "run_times": ["search for forms and paths on the learned potential PET-MAD, 38 runs (107 to 151 atoms): 2 to 5,277 s each on 8 vCPUs (AMD EPYC, AMD EPYC 9755, Intel Xeon).", "search for forms and paths on the learned potential PET-MAD, 4 runs (149 to 151 atoms): 38 to 5,758 s each on 16 vCPUs (AMD EPYC, AMD EPYC 9755, Intel Xeon).", "force constants on the learned potential PET-MAD, from which DFT's optimiser starts, 39 runs (149 to 151 atoms): 43 to 290 s each on 8 vCPUs (AMD EPYC, AMD EPYC 9755, Intel Xeon).", "r²SCAN relaxations of forms, paths and saddles in the DFT code, 53 runs (149 to 151 atoms): 9 to 192 s each on one H100.", "r²SCAN single point, with a search for lower electronic states, in the DFT code, 24 runs (107 to 151 atoms): 41 to 68 s each on one H100.", "PBEsol stresses of the perfect crystal, for its lattice, in the DFT code (1 atoms): 4 s on 16 vCPUs (AMD EPYC).", "PBEsol single point, with a search for lower electronic states, in the DFT code, 14 runs (149 to 151 atoms): 25 to 33 s each on one H100.", "RPBE stresses of the perfect crystal, for its lattice, in the DFT code (1 atoms): 5 s on 16 vCPUs (AMD EPYC).", "RPBE single point, with a search for lower electronic states, in the DFT code, 14 runs (149 to 151 atoms): 27 to 35 s each on one H100.", "r²SCAN single point, with a search for lower electronic states, in the DFT code, 6 runs (108 to 149 atoms): 371 to 1,137 s each on 16 vCPUs (AMD EPYC).", "r²SCAN single point, with a search for lower electronic states, in the DFT code, 4 runs (107 to 150 atoms): 30 to 59 s each on one H200.", "PBEsol single point, with a search for lower electronic states, in the DFT code (150 atoms): 23 s on one H200.", "RPBE single point, with a search for lower electronic states, in the DFT code (150 atoms): 24 s on one H200.", "r²SCAN relaxations of forms, paths and saddles in the DFT code, 4 runs (107 to 108 atoms): 102 to 197 s each on 8 vCPUs (AMD EPYC).", "PBEsol single point, with a search for lower electronic states, in the DFT code, 4 runs (107 to 108 atoms): 311 to 346 s each on 8 vCPUs (AMD EPYC).", "RPBE single point, with a search for lower electronic states, in the DFT code, 4 runs (107 to 108 atoms): 335 to 354 s each on 8 vCPUs (AMD EPYC)."]}